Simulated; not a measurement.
{"formula": "YScRh", "space_group": "Pnma", "property": "plasma frequency and Fermi velocity", "method": {"name": "r²SCAN", "program": "The DFT code and BoltzTraP2 26.3.1", "known_error": "In our tests on 28 metals, its plasma frequencies missed the measured ones by 13% in the median and were mostly too high, most of all in the magnets Fe and FeSn, at 1.7 and 2.6 times the measured."}, "notes": ["BoltzTraP2 interpolated the bands from 144 irreducible k-points. The sums over the Fermi surface are at 300 K, without spin–orbit coupling. The plasma frequency is Drude's, unscreened. All electrons are taken to have one mean free path λ, which isn't calculated. Correlations that make electrons heavier are left out."], "caution": "The crystal's structure or ground state is in some doubt; see the notes after the results.", "values": {"plasma_frequency_eV": 1.94, "rms_fermi_velocity_1e5_m_per_s": 2.1, "resistivity_times_mean_free_path_1e-16_ohm_m2": 29.3, "lowest_plasma_frequency_eV": 1.61, "highest_plasma_frequency_eV": 2.11, "resistivity_times_mean_free_path_along_best_axis_1e-16_ohm_m2": 25.0, "resistivity_times_mean_free_path_along_worst_axis_1e-16_ohm_m2": 40.6}, "structure": {"cell": {"a": 7.108, "b": 4.183, "c": 8.933}, "sites": [["Y", "4c", 0.0095, 0.25, 0.1745], ["Sc", "4c", 0.1407, 0.25, 0.5648], ["Rh", "4c", 0.2617, 0.25, 0.9025]], "relaxed_in": "r²SCAN", "starting_structure": "a guess, made by putting other elements into another crystal's structure, and relaxing or resizing it with learned potentials"}, "ground_state": {"method": "r²SCAN", "program": "dft", "energy_above_hull_meV_per_atom": 0, "magnetic_order": "none"}, "notes_on_the_results": {"notes": ["The plasma frequency is 2.11 eV along b, 2.07 along c and 1.61 along a, with a root mean square of 1.94. On their own k-mesh, these sums have 0.72 states per eV and atom at the Fermi level.", "The resistivity times λ is 25.0 × 10⁻¹⁶ Ω m² along b, 26.4 along c and 40.6 along a, with a harmonic mean of 29.3.", "The remaining notes are on the crystal's structure and ground state.", "Learned potentials relaxed some other structures of this formula and put them higher, and DFT didn't calculate them, so one may still be lower."]}, "run_times": {"this_property": ["r²SCAN single point with band energies, 3 runs (12 atoms, 168 k-points): from 11 s (bands at 60 k-points) to 37 s (bands at 320 k-points) on 16 vCPUs, summing to 59 s.", "BoltzTraP2, band interpolation and Boltzmann transport, 2 runs (12 atoms, 8 bands): 2 s (60 irreducible k-points) and 2 s (144 irreducible k-points) on 4 vCPUs (Intel Xeon).", "Together these used 16 vCPU-minutes."]}}